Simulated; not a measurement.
{"material": "amorphous Si₅₆Ta₃₂Al₁₂ oxynitride with 40% N", "family": "silicate, aluminate and oxynitride glasses", "design": {"Al": 12, "Mg": 0, "Sr": 0, "La": 0, "Y": 0, "Sc": 0, "Ta": 32, "Ti": 0, "nitrogen": 40}, "nominal_atomic_percent": {"Si": 20.36, "Ta": 11.64, "Al": 4.36, "O": 38.18, "N": 25.45}, "method": "One small cell of this glass, which a learned potential quenched from the melt. r²SCAN in the DFT code relaxed the atoms without spin, in a cell whose volume the potential had set, and HSE06 was run on the result. A gap lies between a cell's highest filled and lowest empty levels at Γ, so tail and defect states count. The formation energy is from the elements' crystals and O₂ and N₂ molecules, with no correction. The quench is many orders of magnitude faster than any real melt's, and the glass has no hydrogen or pores, so a deposited film may be denser or lighter. This composition may crystallise, unmix or lose nitrogen when it is really melted.", "check_against_measurements": "None of these values has been checked against measurements.", "atoms_in_the_cell": {"Al": 4, "N": 21, "O": 31, "Si": 17, "Ta": 9}, "shows_crystalline_order": false, "formation_energy_ev_per_atom": -2.073, "r2scan_gap_ev": 3.105, "hse06_gap_ev": 4.011, "relaxation": {"converged": true, "steps": 9, "energy_change_ev": -0.366, "largest_force_left_ev_per_angstrom": 0.036}, "structure_from_the_learned_potential": {"cubic_cell_side_angstrom": 10.354, "positions_angstrom": {"Al": [[1.355, 5.076, 1.089], [0.328, 9.051, 8.949], [5.006, 9.642, 0.025], [7.938, 5.808, 8.552]], "N": [[6.476, 2.985, 4.825], [8.532, 1.13, 8.897], [8.955, 2.881, 6.239], [1.803, 4.932, 2.925], [3.95, 8.069, 10.111], [2.432, 3.408, 0.954], [8.187, 10.295, 1.201], [3.719, 6.547, 7.505], [0.719, 3.964, 5.342], [9.492, 2.229, 0.781], [6.528, 9.951, 9.37], [8.829, 1.86, 3.429], [2.116, 9.062, 4.506], [8.085, 7.039, 2.326], [2.369, 5.761, 9.946], [2.437, 4.057, 7.548], [1.847, 8.243, 8.131], [7.599, 3.952, 2.163], [4.028, 2.725, 3.235], [4.41, 8.1, 5.309], [1.993, 6.208, 5.554]], "O": [[4.156, 4.493, 5.48], [4.401, 10.334, 3.601], [6.115, 5.894, 4.223], [3.776, 7.941, 2.576], [6.29, 1.544, 2.61], [1.069, 1.731, 6.618], [0.356, 0.124, 2.431], [6.788, 5.966, 7.213], [0.3, 2.955, 8.862], [5.206, 6.009, 1.398], [4.399, 0.597, 1.058], [6.571, 3.084, 7.672], [7.606, 7.025, 9.758], [0.661, 0.35, 9.497], [7.799, 4.263, 9.749], [6.537, 8.67, 6.966], [0.004, 0.234, 5.004], [1.366, 2.314, 3.441], [7.869, 7.573, 4.989], [3.338, 1.986, 8.934], [9.863, 8.29, 0.024], [9.883, 5.976, 4.171], [5.074, 4.114, 9.586], [7.219, 0.861, 6.391], [6.545, 2.116, 10.332], [9.964, 4.923, 0.835], [9.314, 9.0, 7.781], [5.956, 8.524, 1.221], [9.97, 8.431, 3.575], [4.146, 1.992, 5.924], [9.469, 5.375, 7.803]], "Si": [[1.027, 5.333, 4.385], [7.472, 0.76, 10.201], [0.629, 9.635, 3.85], [4.708, 1.187, 2.534], [7.292, 2.595, 3.307], [7.301, 2.491, 6.302], [4.611, 7.537, 1.234], [8.802, 3.826, 0.854], [2.963, 7.15, 9.02], [3.131, 5.271, 6.524], [3.73, 8.889, 3.921], [4.721, 3.093, 4.811], [9.354, 0.966, 2.002], [6.462, 3.324, 9.273], [2.442, 3.312, 2.692], [8.952, 7.25, 3.828], [10.028, 1.609, 9.559]], "Ta": [[3.179, 3.95, 9.654], [10.353, 3.871, 7.169], [6.693, 5.672, 2.523], [7.72, 9.971, 7.738], [2.761, 2.174, 7.197], [10.303, 2.134, 4.782], [6.21, 7.166, 5.894], [2.601, 7.905, 6.271], [8.126, 8.255, 0.72]]}}, "structure_relaxed_by_dft": {"cubic_cell_side_angstrom": 10.354, "positions_angstrom": {"Al": [[1.362, 5.097, 1.065], [0.376, 9.082, 8.905], [5.07, 9.592, 0.051], [7.894, 5.809, 8.555]], "N": [[6.444, 2.963, 4.831], [8.56, 1.091, 8.903], [8.907, 2.904, 6.236], [1.795, 4.928, 2.917], [3.973, 8.061, 10.097], [2.386, 3.404, 0.944], [8.227, 10.32, 1.238], [3.77, 6.584, 7.452], [0.749, 3.958, 5.364], [9.537, 2.239, 0.785], [6.694, 9.791, 9.501], [8.843, 1.882, 3.445], [2.115, 9.02, 4.496], [8.071, 7.076, 2.339], [2.423, 5.772, 9.941], [2.498, 4.1, 7.585], [1.881, 8.243, 8.106], [7.603, 3.956, 2.178], [4.024, 2.707, 3.205], [4.411, 8.068, 5.277], [1.969, 6.198, 5.568]], "O": [[4.132, 4.522, 5.417], [4.369, 10.319, 3.569], [6.166, 5.9, 4.186], [3.708, 7.906, 2.555], [6.303, 1.517, 2.624], [1.029, 1.789, 6.644], [0.373, 0.124, 2.447], [6.735, 5.905, 7.219], [0.264, 2.99, 8.84], [5.155, 5.986, 1.427], [4.44, 0.578, 1.035], [6.54, 3.026, 7.694], [7.539, 6.982, 9.782], [0.702, 0.373, 9.482], [7.803, 4.232, 9.744], [6.523, 8.608, 7.07], [0.084, 0.254, 5.039], [1.36, 2.314, 3.436], [7.852, 7.57, 5.048], [3.311, 1.986, 8.918], [9.775, 8.356, 10.297], [9.878, 5.989, 4.15], [5.095, 4.099, 9.611], [7.23, 0.832, 6.39], [6.536, 2.056, 10.32], [9.962, 4.954, 0.833], [9.4, 9.097, 7.672], [5.914, 8.499, 1.299], [9.923, 8.472, 3.667], [4.096, 2.02, 5.912], [9.426, 5.432, 7.778]], "Si": [[1.014, 5.326, 4.389], [7.533, 0.75, 10.229], [0.631, 9.647, 3.864], [4.723, 1.161, 2.514], [7.289, 2.594, 3.312], [7.265, 2.464, 6.309], [4.578, 7.512, 1.238], [8.826, 3.826, 0.874], [3.0, 7.165, 8.977], [3.15, 5.299, 6.505], [3.737, 8.857, 3.887], [4.688, 3.094, 4.79], [9.379, 0.982, 2.017], [6.464, 3.285, 9.295], [2.44, 3.323, 2.676], [8.924, 7.263, 3.861], [10.055, 1.624, 9.542]], "Ta": [[3.192, 3.932, 9.682], [10.26, 3.901, 7.15], [6.701, 5.705, 2.485], [7.769, 9.953, 7.744], [2.73, 2.237, 7.196], [10.344, 2.138, 4.773], [6.183, 7.179, 5.953], [2.57, 7.934, 6.214], [8.069, 8.305, 0.67]]}}, "run_times": ["a learned potential's quench at 7 K/ps in LAMMPS, 4 melts to a run, 4 runs (399 to 402 atoms): 3,254 to 3,425 s each on 4 vCPUs (Intel Xeon).", "a learned potential's quench of 6 small cells in LAMMPS (82 atoms): 207 s on 4 vCPUs (Intel Xeon).", "r²SCAN relaxation, 6 runs (80 to 83 atoms): 28 to 120 s each on 16 vCPUs (AMD EPYC, Intel Xeon).", "r²SCAN single point, 6 runs (80 to 83 atoms): 7 to 24 s each on 16 vCPUs (AMD EPYC, Intel Xeon).", "HSE06 single point, 6 runs (80 to 83 atoms): 15 to 33 s each on 16 vCPUs (AMD EPYC, Intel Xeon)."]}